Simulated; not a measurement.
{"formula": "YAgF4", "space_group": "Pnma", "property": "Bader charges", "method": {"name": "r²SCAN, with Bader's analysis of the density", "program": "our DFT code", "known_error": "In our tests on over 100 crystals, our DFT code's and VASP's mean charges of an element differed by 0.01 e in the median, and by about 0.3 e at most, in perchlorates, where our DFT code's match a calculation with all the electrons."}, "notes": ["A Bader charge is not an oxidation state: in a salt it's usually smaller, and in an alloy it also counts how the atoms share the space.", "Our own script averages the atoms' charges, and gives any maximum of the density on a bond between two like atoms of a non-metal or metalloid to those atoms.", "The remaining notes are on the crystal's structure and ground state.", "r²SCAN puts Cu's and Ag's filled d levels too high, so such a compound's gap is typically 1 to 2 eV too narrow, and can close."], "values": {"mean_charges_e": {"Ag": 0.79, "Y": 2.4, "F": -0.8}, "mean_basin_volumes_Å3": {"Ag": 18.1, "Y": 11.5, "F": 12.1}}, "structure": {"cell": {"a": 5.818, "b": 3.562, "c": 15.075}, "sites": [["Ag", "4c", 0.2208, 0.25, 0.2066], ["Y", "4c", 0.2521, 0.25, 0.9381], ["F", "4c", 0.0115, 0.25, 0.0611], ["F", "4c", 0.0864, 0.25, 0.8055], ["F", "4c", 0.095, 0.25, 0.3641], ["F", "4c", 0.1391, 0.25, 0.5335]], "relaxed_in": "r²SCAN", "starting_structure": "a guess, made by putting other elements into another crystal's structure, and relaxing or resizing it with learned potentials"}, "ground_state": {"method": "r²SCAN", "program": "our DFT code", "energy_above_hull_meV_per_atom": 0, "magnetic_order": "none"}, "notes_on_the_results": {"notes": ["The remaining notes are on the crystal's structure and ground state.", "An estimate puts this formula's other structure higher. It rests on a stored DFT result in our DFT code's r²SCAN."]}, "run_times": {"this_property": ["Our DFT code, r²SCAN single point with Bader charges (24 atoms, 120 k-points): 30 s on 4 vCPUs (AMD EPYC)."]}}